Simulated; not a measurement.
{"property": "nucleation of a metal on a surface: a small cluster, flat against heaped", "metal": "Mg", "atoms": 6, "substrate": "bare MgO(100)", "series": ["Mg clusters on bare MgO(100), by the number of atoms", "Clusters of 6 atoms on bare MgO(100), by the metal", "Clusters of 6 Mg atoms, by the substrate"], "slab": "The slab was cut from the bulk crystal, with 3 planes, of which the lowest is held. Its back is bare and relaxed. Its cell has 96 atoms.", "method": "Plane-wave PAW DFT, with a dipole correction, a 2×2 k-mesh shifted off Γ and 0.03 eV of Gaussian smearing, from which the energies are extrapolated to none. r²SCAN+rVV10 (cutoff 570 eV) chose the structures. PBEsol (510 eV) and rev-vdW-DF2 (510 eV) relaxed those again wherever they give a value, with no wider search. All are on r²SCAN+rVV10's lattice. HSE06+D3(BJ) (510 eV) gives single points on r²SCAN+rVV10's structures. In the DFT code each final energy had a search for lower electronic states with collinear spins, which doesn't try every magnetic order. There is no spin–orbit, zero-point or thermal term, and no vibrations were calculated. The free atom is in each method's lowest state, which needn't be the real atom's.", "search": "The learned potentials PET-MAD-S v1.6.0 and PET-OMat-S v1.0.0 (with D3) and a third one relaxed 490 random, grown and altered starts, and any that split or came within 4.3 Å of its periodic image was dropped. r²SCAN+rVV10 at 450 eV on a 1×1 k-mesh shifted off Γ began to relax 23 of their low structures, and went on with 7, of which 2 had the full settings. A potential also chose some of the relaxations' steps, but every structure here ends on DFT's own forces (at most 0.06 eV/Å, or 0.08 in the other relaxed methods).", "definitions": "A cluster is heaped if an atom sits on top of others, or stands over 1.2 Å above one and clearly further from the slab, so an upright one counts. Any other is called flat, and can be tilted, puckered or even three-dimensional. Either may be a saddle. One under which a bond of the slab has parted counts apart, as reacted. Reactions, alloying and defects weren't searched for. But for their difference, the energies are of the lower of flat and heaped, and a positive binding is a gain.", "known_errors": "This method missed our own marks against measurements. In r²SCAN+rVV10, dimers' binding on metals had a median error of 47% (0.09 eV; always guessing the measured median gives 34%), too strong in 6 of 14, with the right sign in 10 of 11 changes over 0.1 eV. Lone atoms' binding, nearly all on metals, had a median error of 26% (0.53 eV; always guessing the measured median gives 15%), too strong in 21 of 26, with the right sign in 48 of 62 changes over 0.1 eV. Whether the flat cluster of six is the lower gave the observed wetting in 50 of 59 pairs, and wrongly said 'wets' in 9 and 'does not wet' in 0, while guessing that metals alone are wetted gets 50. No nitride, silica or passivated face was among these. A search of twice the effort from another seed, on 25 random pairs of this sort, ended over 0.1 eV lower for 8 of 129 structures and as much higher for 1 (by at most 1.2 eV, or 11% of that one's binding against free atoms). It found 6 forms that the first hadn't, and missed 3. With a denser mesh (and a metal one layer thicker) or a wider sheet, the binding per atom of 12 clusters of four against free atoms moved by at most 0.09 eV (2%). Heaped less flat moved by at most 0.11 eV (10% of its mean size), but for one case whose new search missed the lowest heap, by 2.0 eV.", "doubts": ["Some of these results are doubtful; see the notes after them."], "energies_eV": {"heaped less flat, for the whole cluster (positive if flat is lower)": {"r²SCAN+rVV10": 0.23, "PBEsol": 0.09, "rev-vdW-DF2": 0.15, "HSE06+D3(BJ)": 0.37}, "binding per atom, against lone adatoms": {"r²SCAN+rVV10": 0.38, "PBEsol": 0.35, "rev-vdW-DF2": 0.21, "HSE06+D3(BJ)": 0.36}, "binding of the last atom, against a lone adatom": {"r²SCAN+rVV10": 0.88, "PBEsol": 0.59, "rev-vdW-DF2": 0.3}, "energy per atom over the bulk metal": {"r²SCAN+rVV10": 0.89, "PBEsol": 0.9, "rev-vdW-DF2": 0.8}, "binding per atom, against free atoms": {"r²SCAN+rVV10": 0.93, "PBEsol": 0.82, "rev-vdW-DF2": 0.57, "HSE06+D3(BJ)": 0.98}, "binding against two clusters, of 4 and 2 atoms": {"r²SCAN+rVV10": 1.19, "PBEsol": 0.87, "rev-vdW-DF2": 0.58, "HSE06+D3(BJ)": 1.24}, "binding against two clusters, of 3 and 3 atoms": {"r²SCAN+rVV10": 1.4, "PBEsol": 1.1, "rev-vdW-DF2": 0.78}}, "agreement_on_the_sign": {"heaped less flat, for the whole cluster (positive if flat is lower)": "all 4 methods agree", "binding per atom, against lone adatoms": "all 4 methods agree"}, "structures_in_r²SCAN+rVV10": {"surface_cell_ang": [[11.87, 0.0], [0.0, 11.87]], "flat": {"shape": "planar", "raised_atoms": 0, "distances_between_neighbours_ang": [2.98, 2.98, 2.98, 2.98, 2.98, 2.99, 3.12], "each_atom's_nearest_in_the_slab_ang": ["O 2.20", "O 2.20", "O 2.20", "O 2.20", "O 2.20", "O 2.20"], "heights_over_the_clean_slab's_highest_atom_but_H_ang": [2.25, 2.27, 2.27, 2.27, 2.27, 2.25], "largest_move_of_a_slab_atom_but_H_ang": 0.09, "atoms'_Hirshfeld_moments_muB": [0.0, 0.1, 0.1, -0.1, -0.1, 0.0], "moment_of_the_cell_muB": 0.0, "highest_filled_and_lowest_empty_level_on_the_mesh_from_the_vacuum_eV": [-3.86, -2.97], "binding_within_the_cluster_lifted_off_and_frozen_eV": 1.55, "binding_of_that_frozen_cluster_to_the_slab_eV": 4.03, "distance_to_its_periodic_image_ang": 5.9, "atoms_from_its_middle_ang": ["Mg 1.56 0.00 -0.01", "Mg -1.49 2.98 0.01", "Mg 1.49 2.98 0.01", "Mg -1.49 -2.98 0.01", "Mg 1.49 -2.98 0.01", "Mg -1.56 0.00 -0.01"], "nearest_slab_atoms_ang": ["O -1.50 -2.99 -2.19", "O 1.50 2.99 -2.19", "O -1.50 2.99 -2.19", "O 1.50 -2.99 -2.19", "O -1.50 0.00 -2.22", "O 1.50 0.00 -2.22", "Mg 3.05 1.50 -2.27", "Mg 3.05 -1.50 -2.27", "Mg -3.05 -1.50 -2.27", "Mg -3.05 1.50 -2.27", "Mg 0.00 -1.49 -2.28", "Mg 0.00 1.49 -2.28", "Mg 0.00 -4.52 -2.26", "Mg 0.00 4.52 -2.26", "Mg -3.01 -4.49 -2.31", "Mg 3.01 4.49 -2.31", "Mg -3.01 4.49 -2.31", "Mg 3.01 -4.49 -2.31"]}, "heaped": {"shape": "three-dimensional", "raised_atoms": 2, "distances_between_neighbours_ang": [2.92, 2.93, 2.94, 2.96, 2.97, 3.01, 3.01, 3.07, 3.13, 3.13, 3.13], "each_atom's_nearest_in_the_slab_ang": ["O 2.11", "O 2.18", "Mg 4.44", "O 2.11", "O 2.18", "Mg 3.90"], "heights_over_the_clean_slab's_highest_atom_but_H_ang": [2.21, 2.28, 4.45, 2.21, 2.28, 3.93], "largest_move_of_a_slab_atom_but_H_ang": 0.12, "atoms'_Hirshfeld_moments_muB": [0.3, 0.3, -0.1, 0.3, 0.3, 0.0], "moment_of_the_cell_muB": 2.0, "highest_filled_and_lowest_empty_level_on_the_mesh_from_the_vacuum_eV": [-3.81, -2.94], "binding_within_the_cluster_lifted_off_and_frozen_eV": 2.56, "binding_of_that_frozen_cluster_to_the_slab_eV": 2.79, "distance_to_its_periodic_image_ang": 7.5, "atoms_from_its_middle_ang": ["Mg -1.57 -0.90 -0.68", "Mg -1.47 2.06 -0.61", "Mg 0.00 0.35 1.56", "Mg 1.56 -0.90 -0.69", "Mg 1.47 2.06 -0.61", "Mg 0.00 -2.68 1.04"], "nearest_slab_atoms_ang": ["O 1.52 -0.98 -2.79", "O -1.53 -0.98 -2.79", "O -1.51 2.03 -2.79", "O 1.51 2.03 -2.79", "Mg 3.06 0.54 -2.90", "Mg -3.07 0.54 -2.90", "Mg 0.00 0.53 -2.88", "Mg 0.00 3.59 -2.87", "Mg 3.01 -2.49 -2.95", "Mg -3.02 -2.49 -2.95", "Mg 0.00 -2.54 -2.87", "Mg 3.01 3.54 -2.94", "Mg -3.01 3.54 -2.94"]}}, "states_in_HSE06+D3(BJ)": {"flat": {"moment_of_the_cell_muB": 0.0, "highest_filled_and_lowest_empty_level_on_the_mesh_from_the_vacuum_eV": [-3.77, -2.89]}, "heaped": {"moment_of_the_cell_muB": 2.0, "highest_filled_and_lowest_empty_level_on_the_mesh_from_the_vacuum_eV": [-3.79, -2.91]}, "clean slab": {"band_edges_from_the_vacuum_on_a_2x2_mesh_through_Gamma_eV": [-6.11, -1.22]}, "D3's_part_of_heaped_less_flat_which_can_jump_with_coordination_eV": 0.38}, "lone_adatom": {"binding_against_the_free_atom_eV": {"r²SCAN+rVV10": 0.55, "PBEsol": 0.47, "rev-vdW-DF2": 0.37, "HSE06+D3(BJ)": 0.62}, "in_r²SCAN+rVV10": {"each_atom's_nearest_in_the_slab_ang": ["O 2.09"], "heights_over_the_clean_slab's_highest_atom_but_H_ang": [2.28], "largest_move_of_a_slab_atom_but_H_ang": 0.2, "bader_charge_e": 0.21, "atoms'_Hirshfeld_moments_muB": [0.0], "moment_of_the_cell_muB": 0.0, "highest_filled_and_lowest_empty_level_on_the_mesh_from_the_vacuum_eV": [-4.01, -1.87]}}, "free_atom's_unpaired_electrons": {"r²SCAN+rVV10": 0.0, "PBEsol": 0.0, "rev-vdW-DF2": 0.0, "HSE06+D3(BJ)": 0.0}, "bulk_metal_cohesive_energy_eV": {"r²SCAN+rVV10": 1.82, "PBEsol": 1.72, "rev-vdW-DF2": 1.37}, "clean_slab_in_r²SCAN+rVV10": {"band_edges_from_the_vacuum_on_a_2x2_mesh_through_Gamma_eV": [-5.46, -1.36]}, "other_runs": "Those of the lone adatom, the clean slab and the other references are in this pair's record of two atoms, and each smaller cluster's in its own.", "notes_on_the_results": {"doubts": ["With 4, 5 and 6 Mg a learned potential gave a lower structure that came too near its periodic image, such as an endless chain, so a larger cell may hold a lower and longer shape.", "The program questioned the state or energy of the heaped cluster in HSE06+D3(BJ) (changed_filling)."]}, "run_times": ["relaxations with a learned potential, and not DFT, 5 runs (102 atoms): 1 to 24 s each on one shared H100.", "search for a cluster's structures on the learned potential PET-MAD-S v1.6.0 (102 atoms): 495 s on 8 vCPUs (AMD EPYC).", "search for a cluster's structures on the learned potential PET-OMat-S v1.0.0 (102 atoms): 481 s on 8 vCPUs (AMD EPYC).", "r²SCAN+rVV10 points of a first look at a cluster, in the DFT code, 9 runs (102 atoms): 11 to 16 s each on one H100.", "r²SCAN+rVV10 points of a first look at a cluster (first steps chosen on PET-MAD-S v1.6.0, corrected to them), in the DFT code, 6 runs (102 atoms): 20 to 27 s each on one H100.", "r²SCAN+rVV10 points of a first look at a cluster (first steps chosen on PET-OMat-S v1.0.0, corrected to them), in the DFT code, 8 runs (102 atoms): 18 to 23 s each on one H100.", "r²SCAN+rVV10 points that relax a cluster, in the DFT code, 2 runs (102 atoms): 16 to 32 s each on one H100.", "r²SCAN+rVV10 points that relax a cluster (first steps chosen on PET-MAD-S v1.6.0, corrected to them), in the DFT code, 3 runs (102 atoms): 19 to 28 s each on one H100.", "r²SCAN+rVV10 points that relax a cluster (first steps chosen on PET-OMat-S v1.0.0, corrected to them), in the DFT code, 2 runs (102 atoms): 25 to 27 s each on one H100.", "r²SCAN+rVV10 points that relax a cluster, with the search for lower states (first steps chosen on PET-MAD-S v1.6.0, corrected to them), in the DFT code, 2 runs (102 atoms): 44 to 91 s each on one H100.", "PBEsol points that relax a cluster, with the search for lower states (first steps chosen on PET-MAD-S v1.6.0, corrected to them), in the DFT code, 2 runs (102 atoms): 34 to 43 s each on one H100.", "rev-vdW-DF2 points that relax a cluster, with the search for lower states (first steps chosen on PET-MAD-S v1.6.0, corrected to them), in the DFT code, 2 runs (102 atoms): 39 to 49 s each on one H100.", "HSE06+D3(BJ) single point of a cluster on its slab, with the search for lower states, in the DFT code, 2 runs (102 atoms): 118 to 145 s each on one H100.", "r²SCAN+rVV10 single points of a cluster lifted off its slab, with the search for lower states, in the DFT code, 2 runs (6 atoms): 15 to 21 s each on one H100."]}